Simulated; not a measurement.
{"series": "Selective deposition: Co(CO)₃(NO) [tricarbonyl(nitrosyl)cobalt] on a layer of each inhibitor on bare Cu(111)", "what_changes": "the inhibitor", "about": "These values are gathered from the members' own records, and the series may have further members that aren't given here. A pair of members is compared in the methods that have both. The methods disagree on it if two put it in opposite orders, each by more than any stated margin, and it's otherwise too close to tell if one is within that margin. Signs are counted likewise. A percentage is null where the mean size is within the margin. Agreement between methods doesn't show that they're right.", "quantities": [{"quantity": "the whole precursor's adsorption energy on the full layer, in eV", "methods_and_checks": ["Plane-wave PAW DFT on slabs in the DFT code. Learned potentials proposed the structures, r²SCAN+rVV10 converged them, and any other method is a single point on those. Energies have no zero-point terms. Each member has the fastest of its searched reactions, by transition-state theory at 250 °C and 10 Pa, so the sort can change along the series. A product can fall back until its by-product leaves, or until a further step uses it up, which is assumed to take a second. An H atom that splits off an arriving molecule on a metal is assumed not to return. The layer is one packing in a small periodic cell, on an ideal slab, and a missing molecule repeats in every cell. A real layer has a range of gaps, and boundaries and dirt, and can spread aside to make room. A co-reactant can also change it, as by hydrolysing a silane's remaining ligands. So these numbers don't say whether a real film grows. No barrier in a layer has been checked against a measurement. Forty cases on layers were searched again, from another seed and with twice the effort. In r²SCAN+rVV10, 76 bound states moved by 0.06 eV on average (5% of the binding), and three were lower by 0.2 to 0.9 eV. 126 reactions' tops moved by 0.15 eV (13% of their mean distance from the gas's level): 12 were lower by 0.2 to 1.3 eV, and 14 higher by 0.2 to 1.0. So the fastest rate at 250 °C moved over a hundredfold on 17 of 75 faces. Both searches share their potentials and their rules for sites, and can miss the same path. These are calculated steps on ideal slabs, and no forecast of whether or where a film grows, even where the methods agree. A rule that we built on such steps called 22 of 50 published cases of selective deposition rightly (44%), where always saying “no selectivity” gets 25."], "members": [{"member": "BuSH [butanethiol]", "r²SCAN+rVV10": -0.31, "rev-vdW-DF2": -0.29, "optB88-vdW": -0.44}]}, {"quantity": "the energy of the fastest reaction's top on the full layer, from the reactants, in eV"}, {"quantity": "the whole precursor's adsorption energy on the layer with one molecule missing, in eV", "methods_and_checks": ["Plane-wave PAW DFT on slabs in the DFT code. Learned potentials proposed the structures, r²SCAN+rVV10 converged them, and any other method is a single point on those. Energies have no zero-point terms. Each member has the fastest of its searched reactions, by transition-state theory at 250 °C and 10 Pa, so the sort can change along the series. A product can fall back until its by-product leaves, or until a further step uses it up, which is assumed to take a second. An H atom that splits off an arriving molecule on a metal is assumed not to return. The layer is one packing in a small periodic cell, on an ideal slab, and a missing molecule repeats in every cell. A real layer has a range of gaps, and boundaries and dirt, and can spread aside to make room. A co-reactant can also change it, as by hydrolysing a silane's remaining ligands. So these numbers don't say whether a real film grows. No barrier in a layer has been checked against a measurement. Forty cases on layers were searched again, from another seed and with twice the effort. In r²SCAN+rVV10, 76 bound states moved by 0.06 eV on average (5% of the binding), and three were lower by 0.2 to 0.9 eV. 126 reactions' tops moved by 0.15 eV (13% of their mean distance from the gas's level): 12 were lower by 0.2 to 1.3 eV, and 14 higher by 0.2 to 1.0. So the fastest rate at 250 °C moved over a hundredfold on 17 of 75 faces. Both searches share their potentials and their rules for sites, and can miss the same path. These are calculated steps on ideal slabs, and no forecast of whether or where a film grows, even where the methods agree. A rule that we built on such steps called 22 of 50 published cases of selective deposition rightly (44%), where always saying “no selectivity” gets 25."], "members": [{"member": "BuSH [butanethiol]", "r²SCAN+rVV10": -0.49, "rev-vdW-DF2": -0.41, "optB88-vdW": -0.64}]}, {"quantity": "the energy of the fastest reaction's top on the layer with one molecule missing, from the reactants, in eV"}]}